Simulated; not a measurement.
{"material": "P6₃/mmc Ru(0001) on P4₂/mnm Bi₂MgO₆(101)", "family": "metals on semiconductors and insulators", "design": {"substrate": "Bi2MgO6", "film": "Ru", "fit": 1}, "method": "One abrupt interface between two stoichiometric slabs in vacuum, at 0 K, with the film strained to the substrate. Indices are on the axes of each space group's standard setting. Each crystal was relaxed beforehand in r²SCAN+rVV10 in VASP. The learned potential PET-MAD ranked its faces and endings, and with D3 chose the arrangement, and but for magnetic metals and some other magnets set the film's thinning and inner displacements and each slab's far face, which DFT holds as they are. r²SCAN+rVV10 in our DFT code (PAW, 480 eV, dipole correction) relaxed up to 6 Å on each side of the interface, and the same atoms of each slab alone, for up to three pairs of endings. The values are those of the pair with the highest work of separation less the cost of its two cuts, which is the potential's less what the bare slabs gain in DFT. Band edges are those of the unstrained bulk crystals in HSE06, plus any spin–orbit shift from r²SCAN in VASP, lined up by the atoms' potentials in each slab's middle, and followed to the interface along any field there.", "check_against_measurements": {"summary": "The barriers were compared with published measurements on 249 pairs, whatever face was measured and with a pair's two barriers related by its measured gap, and were 0.45 eV off for electrons and 0.53 for holes (root mean square), with the largest misses on wide gaps. Their differences between two substrates under one metal beat predicting none, though for electrons only narrowly without the gaps of over 5 eV, but those between two metals on one substrate didn't: they were 0.44 eV off against 0.38, though 70% of those measured at 0.2 eV or more had the right sign. The works were compared with those of 62 pairs, mostly from liquid drops on ceramics or glass and then raised by 28% (the median by which the solid metals' calculated surface energies exceed their liquids' measured surface tensions), and were 0.76 J/m² too high on average, most of all on nitrides, SiC and diamond, and their differences were worse than predicting none (1.04 against 0.54 J/m²). The dipole is unchecked. Where two metals' barriers were calculated to differ by 0.65 eV or more, the measured difference was typically a third of that, so a ranking of metals is the calculation's, and may not hold in real contacts. The 25 electron barriers that were calculated at 0.6 eV or less, with 1.5 eV or more for holes, were 0.5 eV too low on average. About a fifth of the library was added after this comparison: most of its magnets, ordered alloys and semimetals, every crystal of over 24 atoms, and those with Pr, Nd or a noble gas. Eleven electron barriers with those metals, seven of them Cr's, were then 0.77 eV off, or 0.43 without Cr on BN, which was 2.2 eV too low. Three more were stopped unfinished.", "properties": {"electron barrier": {"bar": "missed, with an error in a change of substrate of 0.63 eV, against a bar of 0.40 and 1.31 for predicting no change", "least_change_taken_as_resolved": "0.65 eV"}, "hole barrier": {"bar": "missed, with an error in a change of substrate of 0.80 eV, against a bar of 0.40 and 1.71 for predicting no change", "least_change_taken_as_resolved": "0.8 eV"}}, "failed": {"a barrier's change between two metals on one substrate": "an error of 0.44 eV, against a bar of 0.40 and 0.38 for predicting no change", "work of separation": "an error in a change of 1.04 J/m², against a bar of 0.45 and 0.54 for predicting no change"}}, "known_limit": "Against measurements of liquid metals on crystals with a gap, this method's works of separation did worse than predicting no change. They are those of ideal, clean faces, and can be many times the measured ones, above all on diamond, SiC and nitrides.", "warnings": ["Spin–orbit coupling may close or invert Bi₂MgO₆'s gap, which these edges don't allow for, so they may be out by a few tenths of an eV.", "Nothing tests how far the two crystals would react in time, or whether this interface could be grown. Other faces, endings or oxygen contents can give very different values."], "caution": "Some of these results are doubtful; see the notes after them.", "substrate": {"formula": "Bi2MgO6", "space_group": "P4_2/mnm", "lattice_lengths_A": [4.826, 4.826, 9.764], "face": "(101)", "cells_in_the_ending": 1, "outer_planes_before_relaxing": "MgO₂, Bi₂O₄ at 1.5 Å, Bi₂O₄ at 3.0 Å (the cut goes through a plane of Mg₂O₄, and leaves it partly filled, with MgO₂)", "on_the_relaxed_bare_face": "each element's outermost atom lies at a depth of 0.0 Å for O, 0.5 Å for Mg and 1.6 Å for Bi", "hse06_gap_eV": 1.07, "r2scan_rvv10_gap_without_spin_orbit_coupling_eV": 0.1, "spin_orbit_coupling_included": true, "bare_ionisation_energy_eV": 8.41, "bare_electron_affinity_eV": 7.34}, "film": {"formula": "Ru", "space_group": "P6_3/mmc", "lattice_lengths_A": [2.699, 2.699, 4.267], "face": "(0001)", "cells_in_the_ending": 1, "outer_planes_before_relaxing": "Ru, Ru at 2.1 Å", "note": "The lattice lengths are the unstrained crystal's, and the bare levels the strained film's.", "bare_work_function_eV": 5.05}, "fit": "8 cells of Ru(0001) on 1 of Bi₂MgO₆(101), with [1-100] along [010], in 52.6 Å² and 156 atoms; the film is strained by +3.2% and +0.9% in the plane and −0.8% along its normal", "values": {"electron_barrier_eV": -0.6, "hole_barrier_eV": 1.66, "work_of_separation_J_per_m2": 4.3, "shortest_distance_across_A": 1.99, "interface_dipole_eV": -1.69}, "standard_errors": {"electron_barrier_eV": 0.6, "hole_barrier_eV": 0.6, "interface_dipole_eV": 0.6}, "definitions": {"electron_barrier_eV": "The substrate's conduction edge less the Fermi level.", "hole_barrier_eV": "The Fermi level less the substrate's valence edge.", "work_of_separation_J_per_m2": "The energy to part the interface into two relaxed slabs, with the film still strained.", "shortest_distance_across_A": "The shortest distance between an atom of the substrate and one of the film.", "interface_dipole_eV": "How far joining raises the film's levels against the substrate's, from where a common vacuum level puts them.", "standard_errors": "Rough allowances for tied endings, a field in a slab, charge in r²SCAN's bands or a semimetal's gap on the k-mesh. They aren't statistical, and leave out the method's own error."}, "search": ["the learned potential PET-MAD, with D3's dispersion, relaxed 30 placings of 2 pairs of endings, and has a work of separation of 4.32 J/m² for this one", "Bi₂MgO₆ ends, before relaxing and in one cell of its face, in MgO₂, Bi₂O₄ at 1.5 Å, Bi₂O₄ at 3.0 Å (the cut goes through a plane of Mg₂O₄, and leaves it partly filled, with MgO₂)", "Ru ends, before relaxing and in one cell of its face, in Ru, Ru at 2.1 Å"], "other_endings": ["in the same DFT with Bi₂MgO₆ ending in Bi₂O₄, Mg₂O₄ at 1.5 Å, Bi₂O₄ at 3.0 Å, which ranks 0.72 J/m² behind: electron barrier −1.18 eV, hole barrier 2.25 eV, dipole −0.74 eV and work of separation 3.72 J/m², with a bare ionisation energy of 8.04 eV for Bi₂MgO₆ and Ru–O nearest across (its joined cell's furthest atom, of O, moved 1.51 Å; less sure, for charge in r²SCAN's own bands, a negative barrier, a rearranged joined cell and the start of a reaction or of mixing)"], "bonding": "shortest distance across 1.99 Å (Ru–O, the film's atom first); contacts within 1.17 times their covalent radii and 0.7 Å of both atoms' shortest: Ru–O 24.7 per nm² at 1.99–2.08 Å", "structure": {"cell_A": [[4.826, 0.0, 0.0], [0.0, 10.891, 0.0], [0.0, 0.0, 51.2]], "symbols": "O Mg O O O Bi Bi O O O O Bi Bi O O O O Mg Mg O O O O Bi Bi O O O O Bi Bi O O O O Mg Mg O O O O Bi Bi O O O O Bi Bi O O O O Mg Mg O O O O Bi Bi O O O O Bi Bi O O O O Mg Mg O O O O Bi Bi O O O O Bi Bi O O O O Mg Mg O O O O Bi Bi O O O O Bi Bi O O O Mg O Ru Ru Ru Ru Ru Ru Ru Ru Ru Ru Ru Ru Ru Ru Ru Ru Ru Ru Ru Ru Ru Ru Ru Ru Ru Ru Ru Ru Ru Ru Ru Ru Ru Ru Ru Ru Ru Ru Ru Ru Ru Ru Ru Ru Ru Ru Ru Ru", "substrate_atoms": 108, "positions_from_the_learned_potential_A": [[4.19, 9.28, 6.52], [0.1, 0.23, 7.01], [1.12, 1.88, 6.67], [3.43, 0.87, 8.1], [3.94, 6.31, 7.86], [4.74, 8.21, 8.11], [2.21, 2.67, 8.15], [1.53, 4.6, 8.16], [1.13, 9.97, 8.25], [3.43, 8.84, 9.55], [3.93, 3.34, 9.23], [4.83, 5.26, 9.45], [2.45, 10.69, 9.64], [1.42, 1.64, 9.76], [1.03, 7.15, 9.56], [3.9, 0.51, 10.92], [3.35, 5.9, 10.84], [4.81, 2.37, 11.0], [2.42, 7.76, 10.99], [0.91, 4.22, 11.06], [1.5, 9.62, 11.15], [3.37, 2.98, 12.3], [3.87, 8.43, 12.3], [0.0, 10.31, 12.44], [2.41, 4.87, 12.44], [1.49, 6.75, 12.54], [0.93, 1.31, 12.54], [3.34, 0.06, 13.78], [3.9, 5.51, 13.78], [0.0, 7.39, 13.88], [2.41, 1.95, 13.88], [1.46, 3.83, 14.01], [0.95, 9.28, 14.01], [3.9, 2.62, 15.2], [3.34, 8.07, 15.2], [0.0, 4.48, 15.32], [2.41, 9.92, 15.32], [0.93, 6.33, 15.44], [1.49, 0.88, 15.44], [3.37, 5.12, 16.63], [3.87, 10.57, 16.63], [0.0, 1.56, 16.76], [2.41, 7.0, 16.76], [1.49, 8.89, 16.86], [0.93, 3.44, 16.86], [3.34, 2.2, 18.1], [3.9, 7.65, 18.1], [0.0, 9.53, 18.2], [2.41, 4.09, 18.2], [1.46, 5.97, 18.34], [0.95, 0.52, 18.34], [3.9, 4.76, 19.53], [3.34, 10.21, 19.53], [0.0, 6.61, 19.65], [2.41, 1.17, 19.65], [0.93, 8.47, 19.76], [1.49, 3.02, 19.76], [3.37, 7.26, 20.95], [3.87, 1.81, 20.95], [0.0, 3.7, 21.09], [2.41, 9.14, 21.09], [1.49, 0.14, 21.19], [0.93, 5.58, 21.19], [3.34, 4.34, 22.43], [3.9, 9.78, 22.43], [0.0, 0.78, 22.53], [2.41, 6.22, 22.53], [1.46, 8.11, 22.67], [0.95, 2.66, 22.67], [3.9, 6.9, 23.85], [3.34, 1.45, 23.85], [0.0, 8.75, 23.97], [2.41, 3.31, 23.97], [0.93, 10.61, 24.09], [1.49, 5.16, 24.09], [3.37, 9.4, 25.28], [3.87, 3.95, 25.28], [0.0, 5.84, 25.41], [2.41, 0.39, 25.41], [1.49, 2.28, 25.52], [0.93, 7.72, 25.52], [3.34, 6.48, 26.76], [3.9, 1.03, 26.76], [0.0, 2.92, 26.86], [2.41, 8.36, 26.86], [1.48, 10.28, 27.04], [0.91, 4.79, 27.05], [3.97, 9.01, 28.12], [3.33, 3.58, 28.23], [4.76, 10.88, 28.31], [2.43, 5.45, 28.25], [0.74, 1.95, 28.57], [1.55, 7.32, 28.42], [3.13, 0.44, 29.5], [3.79, 6.02, 29.86], [4.82, 8.08, 29.78], [2.42, 2.42, 29.7], [1.65, 4.81, 30.06], [0.57, 10.23, 30.19], [2.71, 8.39, 30.9], [2.81, 3.3, 32.87], [4.7, 4.53, 30.97], [2.34, 10.37, 31.21], [4.53, 0.69, 33.1], [0.61, 6.17, 32.14], [2.93, 6.09, 33.1], [2.32, 6.49, 31.14], [4.57, 8.81, 32.99], [2.1, 7.43, 44.68], [1.28, 8.79, 42.65], [2.1, 7.43, 40.52], [1.3, 8.77, 38.43], [2.08, 7.38, 36.26], [1.27, 8.79, 34.25], [2.1, 10.15, 44.68], [1.28, 0.62, 42.65], [2.1, 10.15, 40.52], [1.28, 0.62, 38.44], [2.1, 10.15, 36.31], [1.34, 0.61, 34.22], [4.52, 8.79, 44.68], [3.7, 10.15, 42.65], [4.51, 8.79, 40.52], [3.68, 10.16, 38.43], [4.53, 8.83, 36.36], [3.67, 10.12, 34.22], [2.1, 1.98, 44.68], [1.28, 3.34, 42.65], [2.1, 1.98, 40.52], [1.29, 3.36, 38.42], [2.08, 1.97, 36.31], [1.34, 3.34, 34.24], [4.52, 0.62, 44.68], [3.7, 1.98, 42.65], [4.51, 0.62, 40.52], [3.69, 1.97, 38.42], [4.53, 0.61, 36.31], [3.65, 2.05, 34.25], [2.1, 4.71, 44.68], [1.28, 6.07, 42.65], [2.1, 4.7, 40.52], [1.28, 6.06, 38.41], [2.08, 4.73, 36.26], [1.1, 6.04, 34.06], [4.52, 3.34, 44.68], [3.7, 4.71, 42.65], [4.51, 3.34, 40.52], [3.69, 4.72, 38.41], [4.51, 3.34, 36.33], [3.76, 4.57, 34.16], [4.52, 6.07, 44.68], [3.7, 7.43, 42.65], [4.51, 6.07, 40.52], [3.68, 7.43, 38.41], [4.52, 6.06, 36.28], [3.74, 7.53, 34.28]], "relaxed_positions_A": [[4.19, 9.28, 6.52], [0.1, 0.23, 7.01], [1.12, 1.88, 6.67], [3.43, 0.87, 8.1], [3.94, 6.31, 7.86], [4.74, 8.21, 8.11], [2.21, 2.67, 8.15], [1.53, 4.6, 8.16], [1.13, 9.97, 8.25], [3.43, 8.84, 9.55], [3.93, 3.34, 9.23], [4.83, 5.26, 9.45], [2.45, 10.69, 9.64], [1.42, 1.64, 9.76], [1.03, 7.15, 9.56], [3.9, 0.51, 10.92], [3.35, 5.9, 10.84], [4.81, 2.37, 11.0], [2.42, 7.76, 10.99], [0.91, 4.22, 11.06], [1.5, 9.62, 11.15], [3.37, 2.98, 12.3], [3.87, 8.43, 12.3], [0.0, 10.31, 12.44], [2.41, 4.87, 12.44], [1.49, 6.75, 12.54], [0.93, 1.31, 12.54], [3.34, 0.06, 13.78], [3.9, 5.51, 13.78], [0.0, 7.39, 13.88], [2.41, 1.95, 13.88], [1.46, 3.83, 14.01], [0.95, 9.28, 14.01], [3.9, 2.62, 15.2], [3.34, 8.07, 15.2], [0.0, 4.48, 15.32], [2.41, 9.92, 15.32], [0.93, 6.33, 15.44], [1.49, 0.88, 15.44], [3.37, 5.12, 16.63], [3.87, 10.57, 16.63], [0.0, 1.56, 16.76], [2.41, 7.0, 16.76], [1.49, 8.89, 16.86], [0.93, 3.44, 16.86], [3.34, 2.2, 18.1], [3.9, 7.65, 18.1], [0.0, 9.53, 18.2], [2.41, 4.09, 18.2], [1.46, 5.97, 18.34], [0.95, 0.52, 18.34], [3.9, 4.76, 19.53], [3.34, 10.21, 19.53], [0.0, 6.61, 19.65], [2.41, 1.17, 19.65], [0.93, 8.47, 19.76], [1.49, 3.02, 19.76], [3.37, 7.26, 20.95], [3.87, 1.81, 20.95], [0.0, 3.7, 21.09], [2.41, 9.14, 21.09], [1.49, 0.14, 21.19], [0.93, 5.58, 21.19], [3.34, 4.34, 22.43], [3.9, 9.78, 22.43], [0.0, 0.78, 22.53], [2.41, 6.22, 22.53], [1.46, 8.11, 22.67], [0.95, 2.66, 22.67], [3.9, 6.9, 23.85], [3.34, 1.45, 23.85], [0.0, 8.75, 23.97], [2.41, 3.31, 23.97], [0.93, 10.61, 24.09], [1.49, 5.16, 24.09], [3.37, 9.4, 25.28], [3.87, 3.95, 25.28], [0.0, 5.84, 25.41], [2.41, 0.39, 25.41], [1.49, 2.28, 25.52], [0.93, 7.72, 25.52], [3.34, 6.48, 26.76], [3.9, 1.03, 26.76], [0.0, 2.92, 26.86], [2.41, 8.36, 26.86], [1.48, 10.28, 27.02], [0.93, 4.78, 27.04], [3.95, 9.02, 28.14], [3.35, 3.58, 28.25], [4.76, 10.89, 28.31], [2.44, 5.46, 28.26], [0.76, 1.94, 28.53], [1.54, 7.32, 28.41], [3.14, 0.47, 29.5], [3.78, 6.01, 29.88], [4.82, 8.09, 29.8], [2.39, 2.43, 29.71], [1.63, 4.82, 30.03], [0.59, 10.24, 30.15], [2.71, 8.39, 30.91], [2.8, 3.31, 32.83], [4.69, 4.51, 30.95], [2.33, 10.38, 31.2], [4.53, 0.7, 33.16], [0.63, 6.08, 32.18], [2.95, 6.12, 33.13], [2.31, 6.49, 31.15], [4.61, 8.82, 32.93], [2.13, 7.43, 44.7], [1.31, 8.79, 42.67], [2.12, 7.43, 40.54], [1.33, 8.78, 38.45], [2.13, 7.4, 36.29], [1.24, 8.79, 34.3], [2.13, 10.16, 44.7], [1.31, 0.63, 42.67], [2.12, 10.16, 40.54], [1.32, 0.62, 38.46], [2.14, 10.15, 36.3], [1.36, 0.61, 34.25], [4.54, 8.8, 44.7], [3.72, 10.16, 42.67], [4.53, 8.79, 40.54], [3.7, 10.17, 38.44], [4.53, 8.83, 36.37], [3.69, 10.1, 34.26], [2.13, 1.99, 44.7], [1.31, 3.35, 42.67], [2.12, 1.99, 40.54], [1.33, 3.35, 38.43], [2.1, 1.97, 36.33], [1.37, 3.33, 34.29], [4.54, 0.63, 44.7], [3.72, 1.99, 42.67], [4.53, 0.63, 40.54], [3.72, 1.98, 38.42], [4.54, 0.62, 36.34], [3.63, 2.09, 34.28], [2.13, 4.71, 44.7], [1.31, 6.07, 42.67], [2.12, 4.71, 40.54], [1.31, 6.07, 38.41], [2.1, 4.73, 36.31], [1.12, 6.04, 34.11], [4.54, 3.35, 44.7], [3.72, 4.71, 42.67], [4.53, 3.35, 40.54], [3.73, 4.72, 38.4], [4.53, 3.34, 36.34], [3.71, 4.56, 34.23], [4.54, 6.07, 44.7], [3.72, 7.43, 42.67], [4.53, 6.07, 40.54], [3.72, 7.42, 38.42], [4.53, 6.08, 36.3], [3.77, 7.54, 34.28]], "largest_force_eV_per_A": 0.053}, "notes_on_the_results": {"warnings": ["Bi₂MgO₆'s bare levels, and so the dipole, are those of its partly filled plane, and may be far from a real surface's. So may the line-up, where the crystals hardly bond.", "The Fermi level has reached r²SCAN's own conduction band, whose carriers hold it back, so the barriers are less sure. The edges are read just behind the relaxed atoms.", "A negative barrier's size isn't reliable, since the edges were corrected after the charge had settled, and the k-mesh misses the band's extremum. It means that there is little or no barrier, and that the other is about the gap.", "The joined cell has rearranged, moving an atom of O in Bi₂MgO₆ by 2.7 Å, and another search could end elsewhere.", "The crystals have begun to react or mix, and the values include that. These atoms have lost at least half of their shortest bonds to their own crystal, and are bonded to the other: 3 O of Bi₂MgO₆ (from Bi to Ru) and 1 O of Bi₂MgO₆ (from Mg to Ru)."]}, "run_times": ["structure search with the learned potential PET-MAD and D3 (156 atoms): 538 s on 16 vCPUs (AMD EPYC).", "r²SCAN+rVV10 potentials and edges of a bulk crystal in our DFT code (18 atoms): 6 s on 16 vCPUs (AMD EPYC).", "HSE06 band edges of a bulk crystal in our DFT code (18 atoms): 12 s on 16 vCPUs (AMD EPYC).", "r²SCAN+rVV10 relaxation of a slab in our DFT code, 5 runs (48 to 156 atoms): 36 to 960 s each on 16 vCPUs (AMD EPYC, Intel Xeon).", "r²SCAN+rVV10 single point of a slab in our DFT code, 2 runs (156 atoms): 284 to 505 s each on 60 vCPUs (AMD EPYC).", "r²SCAN+rVV10 single point of a slab in our DFT code, 3 runs (48 to 108 atoms): 21 to 180 s each on 16 vCPUs (AMD EPYC)."]}